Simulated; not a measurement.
{"formula": "Na3TcO4", "space_group": "P2/c", "property": "magnetic ground state among collinear orders", "method": {"name": "r²SCAN", "program": "dft", "known_error": "On insulators without a U in our tests, it told rightly whether a magnet has a net moment or is an antiferromagnet in 124 of 135, missed measured ordered moments by 0.4 μB on average, and gave an order to 9 of 22 that really have none. Its competing phases and elements may have used any of our builds. Put on one zero, their energies agreed within 0.13 meV per atom in nine of ten, but about one magnetic run in fifty ended in another state."}, "notes": ["The moments are spins alone, and a site's is that within a sphere whose radius is about 0.4 of its atom's shortest bond. That holds only a third to three quarters of a 4d or 5d ion's spin.", "A label such as O1 counts that element's sites, in the structure's order."], "caution": "Some of these results are doubtful; see the notes after them.", "values": {"magnetic_order": "ferromagnetic", "kind_of_order_is_decided_in_this_method": false, "net_moment_μB_per_formula_unit": 2.0, "magnetisation_T": 0.25, "site_moments_μB": {"Tc": 1.04, "O1": 0.09, "O2": 0.07}, "list_of_orders": [{"order": "spins opposed in none of the Tc–Tc pairs at 3.18 Å, none at 5.47 Å, all at 5.65 Å and none at 6.40 Å", "energy_meV_per_magnetic_atom": -0.4}, {"order": "parallel spins", "energy_meV_per_magnetic_atom": 0}, {"order": "spins opposed in half of the Tc–Tc pairs at 3.18 Å, half at 5.47 Å, half at 5.65 Å and none at 6.40 Å", "energy_meV_per_magnetic_atom": 2.6}, {"order": "spins opposed in half of the Tc–Tc pairs at 3.18 Å, half at 5.47 Å, half at 5.65 Å and all at 6.40 Å", "energy_meV_per_magnetic_atom": 3.2}, {"order": "spins opposed in all of the Tc–Tc pairs at 3.18 Å, none at 5.47 Å, none at 5.65 Å and all at 6.40 Å", "energy_meV_per_magnetic_atom": 34}]}, "structure": {"cell": {"a": 5.689, "b": 6.402, "c": 5.425, "beta": 110.07}, "sites": [["Na", "2e", 0, 0.1167, 0.25], ["Na", "2e", 0, 0.6222, 0.25], ["Na", "2f", 0.5, 0.3813, 0.25], ["Tc", "2f", 0.5, 0.8709, 0.25], ["O", "4g", 0.278, 0.3281, 0.5412], ["O", "4g", 0.3039, 0.1038, 1.0037]], "relaxed_in": "r²SCAN", "starting_structure": "a guess, made by putting other elements into another crystal's structure, and relaxing or resizing it with learned potentials"}, "ground_state": {"method": "r²SCAN", "program": "dft", "energy_above_hull_meV_per_atom": 0}, "notes_on_the_results": {"notes": ["By their coarse meshes of k-points, the list's energies can be several meV off.", "Learned potentials relaxed some other structures of this formula and put them higher, and DFT didn't calculate them, so one may still be lower.", "The magnetic order is undecided, since the lowest states are too close to rank with confidence. One of them has opposed spins and no net moment, and the values are for another.", "This is the lowest state found from 13 collinear starts. The list's distances and energies, per Tc, are from rougher runs with fewer k-points, on the structure relaxed from parallel spins. The differences below zero are too small for those runs to tell, and the lowest had no final run. The gap depends on the order: in r²SCAN and on the same k-points, another state, with opposed spins and no net moment, has a gap of 0.43 eV. The list leaves out further states, from +3.9 up.", "Without a U, the gap in r²SCAN of a compound with moments on an open d shell can be several times too narrow."]}}